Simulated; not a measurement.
{"series": "Ordered monolayers: R = phenyl; bare β-Mo₂N(001), with an N-rich top layer; 3.69 molecules per nm²", "what_changes": "the head", "about": "These values are gathered from the members' own records, and the series may have further members that aren't given here. A pair of members is compared in the methods that have both. The methods disagree on it if two put it in opposite orders, each by more than any stated margin, and it's otherwise too close to tell if one is within that margin. Signs are counted likewise. A percentage is null where the mean size is within the margin. Agreement between methods doesn't show that they're right.", "quantities": [{"quantity": "the energy of the equation, per molecule, in eV", "methods_and_checks": ["Plane-wave PAW DFT in VASP 6.6.1, at 0 K with no vibrations. rev-vdW-DF2 relaxed the structures, and r²SCAN+rVV10, optB88-vdW and BEEF-vdW are single points on those. These calculations missed our marks against measured monolayers, as their changes of work function are off by 69 to 87%, mostly too negative, and their energies are unchecked. A second, harder search of 55 random layers found a packing over 0.1 eV lower for 3 of them, by up to 0.3 eV (16%). It moved their changes of work function, which depend strongly on the packing, by about 0.14 eV (12%) on average, and by up to 1.6 eV."], "members": [{"member": "R–COOH → RCOO* + ½ H₂", "rev-vdW-DF2": -2.41, "r²SCAN+rVV10": -2.65, "optB88-vdW": -2.6, "BEEF-vdW": -2.11}, {"member": "R–NH₂ → RNH₂*", "rev-vdW-DF2": -1.33, "r²SCAN+rVV10": -1.5, "optB88-vdW": -1.47, "BEEF-vdW": -0.8}, {"member": "R–PO(OH)₂ → RPO₃H* + ½ H₂", "rev-vdW-DF2": -3.17, "r²SCAN+rVV10": -3.49, "optB88-vdW": -3.41, "BEEF-vdW": -2.63}, {"member": "R–SH → RS* + ½ H₂", "r²SCAN+rVV10": -2.0, "optB88-vdW": -1.98, "BEEF-vdW": -1.37}]}, {"quantity": "the change of work function, in eV", "methods_and_checks": ["Plane-wave PAW DFT in VASP 6.6.1, at 0 K with no vibrations. rev-vdW-DF2 relaxed the structures, and r²SCAN+rVV10, optB88-vdW and BEEF-vdW are single points on those. These calculations missed our marks against measured monolayers, as their changes of work function are off by 69 to 87%, mostly too negative, and their energies are unchecked. A second, harder search of 55 random layers found a packing over 0.1 eV lower for 3 of them, by up to 0.3 eV (16%). It moved their changes of work function, which depend strongly on the packing, by about 0.14 eV (12%) on average, and by up to 1.6 eV."], "members": [{"member": "R–COOH → RCOO* + ½ H₂", "rev-vdW-DF2": -0.71, "r²SCAN+rVV10": -0.55, "optB88-vdW": -0.67, "BEEF-vdW": -0.55}, {"member": "R–NH₂ → RNH₂*", "rev-vdW-DF2": -1.49, "r²SCAN+rVV10": -1.43, "optB88-vdW": -1.48, "BEEF-vdW": -1.43}, {"member": "R–PO(OH)₂ → RPO₃H* + ½ H₂", "rev-vdW-DF2": -0.79, "r²SCAN+rVV10": -0.58, "optB88-vdW": -0.74, "BEEF-vdW": -0.6}, {"member": "R–SH → RS* + ½ H₂", "rev-vdW-DF2": -0.09, "optB88-vdW": -0.04, "BEEF-vdW": 0.09}]}]}